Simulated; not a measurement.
{"series": "Selective deposition: each precursor on a layer of BuPO₃H₂ [butylphosphonic acid] on a disordered RuO₂ layer on Ru(0001), with 3.8 OH per nm² (a model of ruthenium's native oxide)", "what_changes": "the precursor", "about": "These values are gathered from the members' own records, and the series may have further members that aren't given here. A pair of members is compared in the methods that have both. The methods disagree on it if two put it in opposite orders, each by more than any stated margin, and it's otherwise too close to tell if one is within that margin. Signs are counted likewise. A percentage is null where the mean size is within the margin. Agreement between methods doesn't show that they're right.", "quantities": [{"quantity": "the whole precursor's adsorption energy on the full layer, in eV", "methods_and_checks": ["Plane-wave PAW DFT on slabs in the DFT code. Learned potentials proposed the structures, r²SCAN+rVV10 converged them, and any other method is a single point on those. Energies have no zero-point terms. Each member has the fastest of its searched reactions, by transition-state theory at 250 °C and 10 Pa, so the sort can change along the series. A product can fall back until its by-product leaves, or until a further step uses it up, which is assumed to take a second. An H atom that splits off an arriving molecule on a metal is assumed not to return. The layer is one packing in a small periodic cell, on an ideal slab, and a missing molecule repeats in every cell. A real layer has a range of gaps, and boundaries and dirt, and can spread aside to make room. A co-reactant can also change it, as by hydrolysing a silane's remaining ligands. So these numbers don't say whether a real film grows. No barrier in a layer has been checked against a measurement. Forty cases on layers were searched again, from another seed and with twice the effort. In r²SCAN+rVV10, 76 bound states moved by 0.06 eV on average (5% of the binding), and three were lower by 0.2 to 0.9 eV. 126 reactions' tops moved by 0.15 eV (13% of their mean distance from the gas's level): 12 were lower by 0.2 to 1.3 eV, and 14 higher by 0.2 to 1.0. So the fastest rate at 250 °C moved over a hundredfold on 17 of 75 faces. Both searches share their potentials and their rules for sites, and can miss the same path. These are calculated steps on ideal slabs, and no forecast of whether or where a film grows, even where the methods agree. A rule that we built on such steps called 22 of 50 published cases of selective deposition rightly (44%), where always saying “no selectivity” gets 25."], "members": [{"member": "Ru(tmm)(CO)₃ [tricarbonyl(trimethylenemethane)ruthenium]", "r²SCAN+rVV10": -0.73, "rev-vdW-DF2": -0.58, "optB88-vdW": -0.87}]}, {"quantity": "the energy of the fastest reaction's top on the full layer, from the reactants, in eV", "methods_and_checks": ["Plane-wave PAW DFT on slabs in the DFT code. Learned potentials proposed the structures, r²SCAN+rVV10 converged them, and any other method is a single point on those. Energies have no zero-point terms. Each member has the fastest of its searched reactions, by transition-state theory at 250 °C and 10 Pa, so the sort can change along the series. A product can fall back until its by-product leaves, or until a further step uses it up, which is assumed to take a second. An H atom that splits off an arriving molecule on a metal is assumed not to return. The layer is one packing in a small periodic cell, on an ideal slab, and a missing molecule repeats in every cell. A real layer has a range of gaps, and boundaries and dirt, and can spread aside to make room. A co-reactant can also change it, as by hydrolysing a silane's remaining ligands. So these numbers don't say whether a real film grows. No barrier in a layer has been checked against a measurement. Forty cases on layers were searched again, from another seed and with twice the effort. In r²SCAN+rVV10, 76 bound states moved by 0.06 eV on average (5% of the binding), and three were lower by 0.2 to 0.9 eV. 126 reactions' tops moved by 0.15 eV (13% of their mean distance from the gas's level): 12 were lower by 0.2 to 1.3 eV, and 14 higher by 0.2 to 1.0. So the fastest rate at 250 °C moved over a hundredfold on 17 of 75 faces. Both searches share their potentials and their rules for sites, and can miss the same path. These are calculated steps on ideal slabs, and no forecast of whether or where a film grows, even where the methods agree. A rule that we built on such steps called 22 of 50 published cases of selective deposition rightly (44%), where always saying “no selectivity” gets 25."], "members": [{"member": "Ru(tmm)(CO)₃ [tricarbonyl(trimethylenemethane)ruthenium]", "note": "[C₄H₁₁O₃P]* + Ru(tmm)(CO)₃ → [C₄H₁₁O₃P]Ru(tmm)(CO)₂* + CO, where the inhibitor's group is in square brackets.", "r²SCAN+rVV10": 0.99, "rev-vdW-DF2": 1.44, "optB88-vdW": 0.96}]}, {"quantity": "the whole precursor's adsorption energy on the layer with one molecule missing, in eV", "methods_and_checks": ["Plane-wave PAW DFT on slabs in the DFT code. Learned potentials proposed the structures, r²SCAN+rVV10 converged them, and any other method is a single point on those. Energies have no zero-point terms. Each member has the fastest of its searched reactions, by transition-state theory at 250 °C and 10 Pa, so the sort can change along the series. A product can fall back until its by-product leaves, or until a further step uses it up, which is assumed to take a second. An H atom that splits off an arriving molecule on a metal is assumed not to return. The layer is one packing in a small periodic cell, on an ideal slab, and a missing molecule repeats in every cell. A real layer has a range of gaps, and boundaries and dirt, and can spread aside to make room. A co-reactant can also change it, as by hydrolysing a silane's remaining ligands. So these numbers don't say whether a real film grows. No barrier in a layer has been checked against a measurement. Forty cases on layers were searched again, from another seed and with twice the effort. In r²SCAN+rVV10, 76 bound states moved by 0.06 eV on average (5% of the binding), and three were lower by 0.2 to 0.9 eV. 126 reactions' tops moved by 0.15 eV (13% of their mean distance from the gas's level): 12 were lower by 0.2 to 1.3 eV, and 14 higher by 0.2 to 1.0. So the fastest rate at 250 °C moved over a hundredfold on 17 of 75 faces. Both searches share their potentials and their rules for sites, and can miss the same path. These are calculated steps on ideal slabs, and no forecast of whether or where a film grows, even where the methods agree. A rule that we built on such steps called 22 of 50 published cases of selective deposition rightly (44%), where always saying “no selectivity” gets 25."], "members": [{"member": "Ru(tmm)(CO)₃ [tricarbonyl(trimethylenemethane)ruthenium]", "r²SCAN+rVV10": -0.59, "rev-vdW-DF2": -0.51, "optB88-vdW": -0.78}]}, {"quantity": "the energy of the fastest reaction's top on the layer with one molecule missing, from the reactants, in eV", "methods_and_checks": ["Plane-wave PAW DFT on slabs in the DFT code. Learned potentials proposed the structures, r²SCAN+rVV10 converged them, and any other method is a single point on those. Energies have no zero-point terms. Each member has the fastest of its searched reactions, by transition-state theory at 250 °C and 10 Pa, so the sort can change along the series. A product can fall back until its by-product leaves, or until a further step uses it up, which is assumed to take a second. An H atom that splits off an arriving molecule on a metal is assumed not to return. The layer is one packing in a small periodic cell, on an ideal slab, and a missing molecule repeats in every cell. A real layer has a range of gaps, and boundaries and dirt, and can spread aside to make room. A co-reactant can also change it, as by hydrolysing a silane's remaining ligands. So these numbers don't say whether a real film grows. No barrier in a layer has been checked against a measurement. Forty cases on layers were searched again, from another seed and with twice the effort. In r²SCAN+rVV10, 76 bound states moved by 0.06 eV on average (5% of the binding), and three were lower by 0.2 to 0.9 eV. 126 reactions' tops moved by 0.15 eV (13% of their mean distance from the gas's level): 12 were lower by 0.2 to 1.3 eV, and 14 higher by 0.2 to 1.0. So the fastest rate at 250 °C moved over a hundredfold on 17 of 75 faces. Both searches share their potentials and their rules for sites, and can miss the same path. These are calculated steps on ideal slabs, and no forecast of whether or where a film grows, even where the methods agree. A rule that we built on such steps called 22 of 50 published cases of selective deposition rightly (44%), where always saying “no selectivity” gets 25."], "members": [{"member": "Ru(tmm)(CO)₃ [tricarbonyl(trimethylenemethane)ruthenium]", "note": "[C₄H₁₁O₃P]* + Ru(tmm)(CO)₃ → [C₄H₁₁O₃P]Ru(tmm)(CO)₂* + CO, where the inhibitor's group is in square brackets. Somewhere on its path other bonds changed too, or an inhibitor was pushed up. The full layer has an easier path, which does worse without the missing molecule.", "r²SCAN+rVV10": 1.18, "rev-vdW-DF2": 1.39, "optB88-vdW": 0.97}]}]}